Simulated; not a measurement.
{"formula": "Gd3Cu2Ge4", "space_group": "C2/m", "property": "Bader charges", "method": {"name": "r²SCAN, with Bader's analysis of the density", "program": "our DFT code", "known_error": "In our tests on over 100 crystals, our DFT code's and VASP's mean charges of an element differed by 0.01 e in the median, and by about 0.3 e at most, in perchlorates, where our DFT code's match a calculation with all the electrons."}, "notes": ["Sites are numbered by element in the order of the structure's list, and are given only where an element's atoms differ by 0.05 e or more.", "A Bader charge is not an oxidation state: in a salt it's usually smaller, and in an alloy it also counts how the atoms share the space.", "Our own script averages the atoms' charges, and gives any maximum of the density on a bond between two like atoms of a non-metal or metalloid to those atoms.", "Electrons between the atoms, as in an electride, count as an atom's unless the density has a maximum there.", "The remaining notes are on the crystal's structure and ground state.", "r²SCAN can choose the wrong magnetic order in a metal."], "structure": {"cell": {"a": 10.837, "b": 4.164, "c": 8.18, "beta": 101.44}, "sites": [["Gd", "2a", 0, 0, 0], ["Gd", "4i", 0.3386, 0, 0.3321], ["Cu", "4i", 0.3899, 0, 0.7164], ["Ge", "4i", 0.0631, 0, 0.387], ["Ge", "4i", 0.2865, 0, 0.9395]], "relaxed_in": "r²SCAN", "starting_structure": "a guess, made by putting other elements into another crystal's structure, and relaxing or resizing it with learned potentials"}, "values": {"mean_charges_e": {"Gd": 1.56, "Cu": -0.49, "Ge": -0.93}, "charges_of_unlike_sites_e": {"Ge1": -0.97, "Ge2": -0.89}, "mean_basin_volumes_Å3": {"Gd": 18.2, "Cu": 16.9, "Ge": 23.1}}, "ground_state": {"method": "r²SCAN", "program": "our DFT code", "energy_above_hull_meV_per_atom": 0, "magnetic_order": "ferromagnetic"}, "run_times": {"this_property": ["Our DFT code, r²SCAN single point with Bader charges (9 atoms, 480 k-points, spin-polarised): 93 s on 16 vCPUs (Intel Xeon)."]}}